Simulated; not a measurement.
{"formula": "CaTa4O8", "space_group": "Cm", "property": "orbital make-up of the electronic states", "method": {"name": "r²SCAN, with Löwdin's projections of the states", "program": "our DFT code", "known_error": "In our tests on 61 crystals, our DFT code and VASP agreed within 0.05 eV on a centre and 1 point on a share nine times in ten, but another choice of orbitals often changes a share by 10 to 60% of itself, and typically moves a centre by 0.1 eV, or by 0.3 for an early metal's d and 0.7 for a metal's p."}, "notes": ["Our DFT code projects the states on free atoms' orbitals, made orthogonal by Löwdin's method, and our own script averages over energy, so counts and shares are approximate.", "A shell's centre is the mean energy of the middle 80% of its filled states, over all its element's atoms, and its marks are the means around their 10% and 90% points. Its count includes its share of the bonds, so a formally empty shell has one too.", "What a shell has below the lowest energy that is counted, as in the 2s bands of N, O and F, is left out, so its count can be short.", "Energies are from the Fermi level, and states are counted down to −12 eV. A shell may have gaps between its marks, so its centre is a mean and needn't be a level. Weight in a distant band can pull a mark far out, and the centre too.", "Densities of states are of both spins, and are converged to about 5%, except beside narrow peaks and in dips. Those at the Fermi level are averaged over about 0.1 eV, so beside a steep edge they take in its tail.", "The rest of the states lies in shells that aren't named, such as most elements' outer s, or in no orbital, as between the atoms. Most metals' empty p shells aren't projected on, so their neighbours' counts and shares take in part of that weight.", "The empty d shell of Ca is projected on for the shares, and not for the counts.", "The d shell of Ca is wide enough to take in part of the neighbours' states, so its weight at the Fermi level can be too high.", "These states are calculated without spin–orbit coupling, which would split Ta 5d."], "values": {"filled_shells": {"Ta 5d": {"electrons_per_atom": 2.8, "centre_eV": -5.75, "lower_mark_eV": -8.8, "upper_mark_eV": -1.3}, "O 2p": {"electrons_per_atom": 4.9, "centre_eV": -6.53, "lower_mark_eV": -8.7, "upper_mark_eV": -4.7}}, "states_at_the_fermi_level_per_eV_per_atom": 0.12, "mean_states_per_eV_per_atom_in_ranges_from_the_fermi_level": {"−1.5 to 0 eV": 0.1, "−0.3 to 0 eV": 0.11, "0 to 0.3 eV": 0.14, "0 to 1.5 eV": 0.41}, "shares_at_the_fermi_level_percent": {"Ta 5d": 70, "O 2p": 16, "Ca 3d": 3, "the rest": 11}, "states_at_the_fermi_level_per_eV_per_atom_of_its_element": {"Ca 3d": 0.043, "Ta 5d": 0.27, "O 2p": 0.032}}, "structure": {"cell": {"a": 9.642, "b": 10.263, "c": 9.637, "beta": 95}, "sites": [["Ca", "2a", 0, 0, 0], ["Ca", "2a", 0.2529, 0, 0.2491], ["Ca", "2a", 0.5284, 0, 0.5253], ["Ta", "2a", 0.0267, 0, 0.527], ["Ta", "2a", 0.2274, 0, 0.7263], ["Ta", "2a", 0.53, 0, 0.0254], ["Ta", "2a", 0.729, 0, 0.226], ["Ta", "4b", 0.0139, 0.2158, 0.7412], ["Ta", "4b", 0.0173, 0.2827, 0.2415], ["Ta", "4b", 0.2417, 0.2833, 0.0099], ["Ta", "4b", 0.2451, 0.2166, 0.5171], ["O", "4b", 0.0808, 0.3595, 0.8939], ["O", "4b", 0.0907, 0.1345, 0.389], ["O", "4b", 0.1289, 0.1679, 0.127], ["O", "4b", 0.1313, 0.3245, 0.6292], ["O", "4b", 0.1698, 0.1332, 0.8668], ["O", "4b", 0.1738, 0.3638, 0.366], ["O", "4b", 0.3675, 0.3643, 0.1685], ["O", "4b", 0.3694, 0.1337, 0.6713], ["O", "4b", 0.3801, 0.3336, 0.8805], ["O", "4b", 0.3841, 0.1567, 0.3796], ["O", "4b", 0.3907, 0.1338, 0.0884], ["O", "4b", 0.3965, 0.3587, 0.5784]], "relaxed_in": "r²SCAN", "starting_structure": "a guess, made by putting other elements into another crystal's structure, and relaxing or resizing it with learned potentials"}, "ground_state": {"method": "r²SCAN", "program": "our DFT code", "energy_above_hull_meV_per_atom": 0, "magnetic_order": "none"}, "notes_on_the_results": {"notes": ["Within 1.5 eV of the Fermi level the density of states, per eV and atom and averaged over about 0.1 eV, is highest (0.72) at +1.15 eV. Unaveraged, it is under 0.002, as in a gap or a very light band, from about −2.28 to −1.13 eV."]}, "run_times": {"this_property": ["Our DFT code, r²SCAN single point with density of states, 2 runs (39 atoms, 100 k-points, 700-point k-mesh for the density of states): 5.1 to 5.3 min each on 16 vCPUs (AMD EPYC).", "Of these, the runs added for the analysis of the shells (methods run: r²SCAN) used 85 vCPU-minutes.", "Of these, the runs added for the analysis of the Fermi level (methods run: r²SCAN) used 82 vCPU-minutes.", "A calculation may also rest on runs that weren't added for it."]}}